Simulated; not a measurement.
{"title": "Ordered monolayers of R–C≡CH (R = 1H,1H,2H,2H-perfluorodecyl) on bare Rh(111)", "method": "Plane-wave PAW DFT in VASP 6.6.1, at 0 K with no vibrations. rev-vdW-DF2 relaxed the structures, and r²SCAN+rVV10, optB88-vdW and BEEF-vdW are single points on those. The three vdW-DFs use VASP's recommended PAW datasets at 500 eV, and r²SCAN+rVV10 harder ones at 600 eV. The single points have real-space projectors, a dipole correction and on a metal a finer mesh of k-points than the relaxations. Smearing is Gaussian, of 0.15 eV on a metal and otherwise 0.03, and energies are extrapolated to none. At each density, rigid molecules with extended chains were packed from random starts, the learned potential PET-MAD-S with D3 relaxed and varied the best of those, and DFT relaxed the lowest few. The free molecule is the lowest of up to four conformers, with its chain extended.", "known_errors": "This kind of calculation missed our marks against measured monolayers, each of which was compared at its measured density, or else at the one with the lowest energy per molecule. For 33 layers the change of work function was off by 0.5 to 0.6 eV (69 to 87%, by the functional), mostly too negative, which is about as poor as guessing one value. Only 8 of those were measured from a clean face, and there rev-vdW-DF2 was off by 0.4 eV (56%). The tilts of 22 were off by 23° (109%), mostly too large. The thicknesses of 13 were off by 18%, and the densities of 18 by 19%, both mostly too small. The energies are unchecked. A second, harder search of 55 random layers found a packing over 0.1 eV lower for 3 of them, by up to 0.3 eV (16%). It moved their changes of work function, which depend strongly on the packing, by about 0.14 eV (12%) on average, and by up to 1.6 eV. Finer k-points moved 16 layers' energies by at most 0.02 eV (0.3% on average). The layer is a perfect crystal with at most three molecules in its cell, on a flat face. So small a cell can space the heads unevenly, which overstates a layer's crowding. A real layer has disordered chains, domains and pinholes, and may rebuild the face, as thiolates do on Cu, Ag and Au by binding adatoms. The search started from the stated form of the head, with acidic protons free to move, so another form may be lower. No barrier to forming the layer, or to its falling apart, was calculated. The energies leave out the entropy that a gas loses on binding, and any solvent, so they don't by themselves say which density forms. ", "face": {"name": "bare Rh(111)", "made": "The slab was cut from the bulk crystal, with 4 atomic layers. The lowest 2 are held at the bulk's places. It keeps the lattice constants of r²SCAN+rVV10, and was relaxed again in each layer's own cell.", "caveat": "In r²SCAN+rVV10 this slab is slightly lower with weak magnetic moments, which are probably an artefact of the functional."}, "molecule": {"formula": "C₁₂H₅F₁₇", "smiles": "C#CCCC(F)(F)C(F)(F)C(F)(F)C(F)(F)C(F)(F)C(F)(F)C(F)(F)C(F)(F)F", "R": "1H,1H,2H,2H-perfluorodecyl"}, "equation": "R–C≡CH → RCC* + ½ H₂", "notation": "* marks what is on the face, and a negative energy is downhill from the clean face and the gas. A tilt is from the face's normal, and the thickness runs from the clean face's highest atom to each molecule's highest, both other than H, and is averaged over the cell's molecules. The change of work function is that of the vacuum level over the face, against that under the slab.", "layers": [{"molecules_per_nm²": 3.22, "area_per_molecule_Å²": 31.1, "molecules_in_the_cell": 2, "k_points": "4×8", "energy_of_the_equation_per_molecule_eV": {"rev-vdW-DF2": -2.68, "r²SCAN+rVV10": -3.11, "optB88-vdW": -2.94, "BEEF-vdW": -2.28}, "energy_per_area_in_rev-vdW-DF2_eV_per_nm²": -8.6, "change_of_work_function_eV": {"rev-vdW-DF2": 0.06, "r²SCAN+rVV10": 0.1, "optB88-vdW": 0.09, "BEEF-vdW": 0.22}, "work_function_of_the_clean_slab_eV": {"rev-vdW-DF2": 5.45, "r²SCAN+rVV10": 5.24, "optB88-vdW": 5.46, "BEEF-vdW": 5.36}, "tilt_of_each_tail_degrees": [36, 31], "thickness_Å": 13.7, "gauche_bonds_within_the_cell's_tails": 0, "each_molecule's_bonds_to_the_face_Å": ["C–Rh 1.92, C–Rh 2.08, C–Rh 2.10, C–Rh 2.16, C–Rh 2.16, C–Rh 2.52", "C–Rh 1.91, C–Rh 2.13, C–Rh 2.13, C–Rh 2.14, C–Rh 2.16"], "packings_relaxed_with_the_potential": 80, "DFT's_other_packings_above_it_eV_per_molecule": [0.06, 0.1]}, {"molecules_per_nm²": 2.68, "area_per_molecule_Å²": 37.3, "molecules_in_the_cell": 1, "k_points": "6×8", "energy_of_the_equation_per_molecule_eV": {"rev-vdW-DF2": -2.71, "r²SCAN+rVV10": -3.14, "optB88-vdW": -2.98, "BEEF-vdW": -2.3}, "energy_per_area_in_rev-vdW-DF2_eV_per_nm²": -7.3, "change_of_work_function_eV": {"rev-vdW-DF2": -0.16, "r²SCAN+rVV10": -0.13, "optB88-vdW": -0.12, "BEEF-vdW": -0.02}, "work_function_of_the_clean_slab_eV": {"rev-vdW-DF2": 5.45, "r²SCAN+rVV10": 5.24, "optB88-vdW": 5.46, "BEEF-vdW": 5.36}, "tilt_of_each_tail_degrees": [49], "thickness_Å": 11.7, "gauche_bonds_within_the_cell's_tails": 0, "each_molecule's_bonds_to_the_face_Å": ["C–Rh 1.92, C–Rh 2.09, C–Rh 2.11, C–Rh 2.15, C–Rh 2.16, C–Rh 2.57"], "packings_relaxed_with_the_potential": 57, "DFT's_other_packings_above_it_eV_per_molecule": [0.07, 0.08]}, {"molecules_per_nm²": 2.3, "area_per_molecule_Å²": 43.5, "molecules_in_the_cell": 1, "k_points": "7×7", "energy_of_the_equation_per_molecule_eV": {"rev-vdW-DF2": -2.67, "r²SCAN+rVV10": -3.1, "optB88-vdW": -2.91, "BEEF-vdW": -2.2}, "energy_per_area_in_rev-vdW-DF2_eV_per_nm²": -6.1, "change_of_work_function_eV": {"rev-vdW-DF2": -0.04, "r²SCAN+rVV10": -0.01, "optB88-vdW": -0.02, "BEEF-vdW": 0.1}, "work_function_of_the_clean_slab_eV": {"rev-vdW-DF2": 5.46, "r²SCAN+rVV10": 5.24, "optB88-vdW": 5.47, "BEEF-vdW": 5.36}, "tilt_of_each_tail_degrees": [55], "thickness_Å": 10.3, "gauche_bonds_within_the_cell's_tails": 0, "each_molecule's_bonds_to_the_face_Å": ["C–Rh 1.92, C–Rh 2.09, C–Rh 2.10, C–Rh 2.17, C–Rh 2.17, C–Rh 2.61"], "packings_relaxed_with_the_potential": 55, "DFT's_other_packings_above_it_eV_per_molecule": [0.04, 0.07]}], "between_the_densities": {"molecules_per_nm²_with_the_lowest_energy_per_molecule": {"rev-vdW-DF2": 2.68, "r²SCAN+rVV10": 2.68, "optB88-vdW": 2.68, "BEEF-vdW": 2.68}, "one_density_is_within_0.05_eV_of_the_lowest_in_every_method": true, "energy_of_each_added_molecule_eV": {"from 2.30 to 2.68 per nm²": {"rev-vdW-DF2": -3.0, "r²SCAN+rVV10": -3.3, "optB88-vdW": -3.4, "BEEF-vdW": -2.9}, "from 2.68 to 3.22 per nm²": {"rev-vdW-DF2": -2.5, "r²SCAN+rVV10": -3.0, "optB88-vdW": -2.7, "BEEF-vdW": -2.2}}, "note": "An added molecule's energy is a small difference between two layers, which magnifies their errors several times."}, "structure_of_one_layer": {"molecules_per_nm²": 3.22, "cell_Å": [[-9.375, 6.959, 0.0], [-2.679, -4.639, 0.0], [0.0, 0.0, 42.0]], "atoms_Å": ["Rh -8.04 1.55 1.00 held", "Rh -6.70 0.77 3.19 held", "Rh -5.35 -0.01 5.37", "Rh -4.03 -0.78 7.52", "Rh -10.71 1.55 1.00 held", "Rh -9.37 0.77 3.19 held", "Rh -8.04 -0.01 5.34", "Rh -6.64 -0.82 7.60", "Rh -6.70 3.87 1.00 held", "Rh -5.36 3.09 3.19 held", "Rh -4.02 2.31 5.36", "Rh -2.65 1.52 7.53", "Rh -9.37 3.87 1.00 held", "Rh -8.04 3.09 3.19 held", "Rh -6.70 2.31 5.37", "Rh -5.32 1.52 7.54", "Rh -2.68 -3.09 1.00 held", "Rh -10.71 3.09 3.19 held", "Rh -9.38 2.30 5.37", "Rh -8.04 1.54 7.62", "Rh -2.68 1.55 1.00 held", "Rh -1.34 0.77 3.19 held", "Rh 0.01 -0.01 5.37", "Rh -10.72 1.52 7.51", "Rh -1.34 -0.77 1.00 held", "Rh -9.37 5.41 3.19 held", "Rh -8.04 4.62 5.39", "Rh -6.73 3.81 7.63", "Rh -4.02 -0.77 1.00 held", "Rh -2.68 -1.55 3.19 held", "Rh -1.33 -2.33 5.34", "Rh -9.36 3.82 7.64", "Rh -6.70 -0.77 1.00 held", "Rh -5.36 -1.55 3.19 held", "Rh -4.01 -2.34 5.36", "Rh -2.71 -3.12 7.63", "Rh -5.36 1.55 1.00 held", "Rh -4.02 0.77 3.19 held", "Rh -2.67 -0.02 5.36", "Rh -1.36 -0.74 7.62", "C -8.01 0.09 8.88", "C -8.00 -1.23 9.22", "C -7.98 -2.07 10.46", "C -6.64 -1.93 11.21", "C -6.47 -3.07 12.19", "F -7.63 -3.24 12.94", "F -6.28 -4.26 11.49", "C -5.29 -2.89 13.19", "F -5.39 -1.64 13.73", "F -4.11 -2.98 12.48", "C -5.25 -3.92 14.37", "F -6.28 -3.65 15.22", "F -5.42 -5.17 13.85", "C -3.90 -3.92 15.19", "F -3.02 -4.75 14.56", "F -3.39 -2.66 15.19", "C -4.06 -4.38 16.68", "F -4.89 -5.47 16.72", "F -4.63 -3.36 17.38", "C -2.70 -4.77 17.35", "F -2.34 -6.02 16.91", "F -1.74 -3.88 16.97", "C -2.76 -4.79 18.92", "F -2.83 -3.51 19.37", "F -3.88 -5.47 19.31", "C -1.53 -5.47 19.61", "F -1.48 -6.79 19.35", "F -0.38 -4.89 19.20", "F -1.64 -5.29 20.95", "H -8.15 -3.13 10.20", "H -8.81 -1.76 11.11", "H -5.79 -1.97 10.50", "H -6.59 -0.97 11.75", "C -1.35 -2.13 8.92", "C -1.37 -3.44 9.27", "C -1.40 -4.31 10.47", "C -0.32 -3.92 11.49", "C -0.05 -5.08 12.43", "F -1.22 -5.69 12.81", "F 0.69 -6.05 11.76", "C 0.73 -4.67 13.72", "F -0.03 -3.74 14.37", "F 1.90 -4.07 13.32", "C 1.08 -5.84 14.70", "F -0.08 -6.43 15.10", "F 1.83 -6.75 14.02", "C 1.87 -5.41 15.99", "F 3.09 -4.91 15.63", "F 1.16 -4.43 16.63", "C 2.10 -6.59 17.01", "F 2.63 -7.66 16.33", "F 0.90 -6.95 17.54", "C 3.08 -6.24 18.18", "F 4.36 -6.24 17.69", "F 2.79 -4.99 18.66", "C 3.01 -7.25 19.38", "F 1.87 -7.01 20.09", "F 2.96 -8.52 18.88", "C 4.21 -7.18 20.37", "F 5.34 -7.63 19.79", "F 4.41 -5.91 20.79", "F 3.94 -7.96 21.44", "H -1.26 -5.37 10.16", "H -2.41 -4.26 10.92", "H 0.62 -3.67 10.98", "H -0.64 -3.03 12.07"]}, "run_times": ["rev-vdW-DF2 relaxation of a molecule in VASP, with the learned potential PET-MAD-S choosing the steps (34 atoms): 715 s on 32 vCPUs (AMD EPYC).", "single points of a molecule in VASP, in rev-vdW-DF2, optB88-vdW, BEEF-vdW (34 atoms): 3,075 s on 32 vCPUs (AMD EPYC).", "single points of a molecule in VASP, in r²SCAN+rVV10 (34 atoms): 609 s on 32 vCPUs (AMD EPYC).", "single points of a molecule in VASP, in rev-vdW-DF2, optB88-vdW (34 atoms): 1,267 s on 32 vCPUs (AMD EPYC).", "rev-vdW-DF2 relaxation of a molecule in VASP, with the learned potential PET-MAD-S choosing the steps (2 atoms): 160 s on 8 vCPUs (AMD EPYC).", "single points of a molecule in VASP, in rev-vdW-DF2, optB88-vdW, BEEF-vdW (2 atoms): 206 s on 8 vCPUs (AMD EPYC).", "single points of a molecule in VASP, in r²SCAN+rVV10 (2 atoms): 183 s on 8 vCPUs (AMD EPYC).", "search over packings with the learned potential PET-MAD-S and D3 (106 atoms): 695 s on 32 vCPUs (AMD EPYC).", "rev-vdW-DF2 relaxation in VASP, with the learned potential PET-MAD-S choosing the steps, 9 runs (57 to 106 atoms): 2,450 to 8,724 s each on 32 vCPUs (AMD EPYC, Intel Xeon).", "rev-vdW-DF2 relaxation in VASP, with the learned potential PET-MAD-S choosing the steps, 7 runs (24 to 40 atoms): 1,317 to 3,642 s each on 16 vCPUs (AMD EPYC, Intel Xeon).", "single points in VASP, in rev-vdW-DF2, optB88-vdW, BEEF-vdW, 4 runs (57 to 106 atoms): 3,993 to 9,835 s each on 32 vCPUs (AMD EPYC).", "single points in VASP, in rev-vdW-DF2, optB88-vdW, BEEF-vdW, 4 runs (24 to 40 atoms): 5,047 to 8,014 s each on 16 vCPUs (AMD EPYC, Intel Xeon).", "single points in VASP, with no result as it ran out of memory: 5,667 s on 32 vCPUs (AMD EPYC).", "single points in VASP, in r²SCAN+rVV10 (106 atoms): 11,154 s on 60 vCPUs (Intel Xeon).", "single points in VASP, in rev-vdW-DF2, with spin, 3 runs (57 to 106 atoms): 2,945 to 3,496 s each on 32 vCPUs (AMD EPYC, Intel Xeon).", "single points in VASP, in r²SCAN+rVV10, 5 runs (24 to 61 atoms): 6,478 to 12,409 s each on 32 vCPUs (AMD EPYC, Intel Xeon).", "search over packings with the learned potential PET-MAD-S and D3, 2 runs (57 to 61 atoms): 224 to 260 s each on 16 vCPUs (Intel Xeon)."]}